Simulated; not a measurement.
{"material": "amorphous Ge₃₃Sb₅Te₆₂", "family": "chalcogenide glasses", "design": {"Ge": 33, "As": 0, "Sb": 5, "Si": 0, "Ga": 0, "chalcogens": {"Te": 100}}, "nominal_atomic_percent": {"Ge": 33, "Sb": 5, "Te": 62.0}, "method": "One small cell of this glass, which a learned potential quenched from the melt. r²SCAN-D3 in the DFT code relaxed the atoms without spin, in a cell whose volume the potential had set, and HSE06 was run on the result. A gap lies between a cell's highest filled and lowest empty levels at Γ. The gap without tail states leaves about four orbitals per hundred atoms out of each band. The formation energy is from the elements' crystals, with no correction. The quench is many orders of magnitude faster than any real melt's, and the glass has no hydrogen or pores, so a deposited film may be denser or lighter. This composition may crystallise or unmix when it is really melted. In tests r²SCAN-D3 lowered the potential's resting cells by 20 to 75 meV/atom, so the potential's structures are approximate.", "check_against_measurements": "None of these values has been checked against measurements.", "atoms_in_the_cell": {"Ge": 26, "Sb": 4, "Te": 49}, "shows_crystalline_order": false, "formation_energy_ev_per_atom": 0.031, "r2scan_gap_ev": 0.596, "r2scan_gap_without_tail_states_ev": 0.962, "hse06_gap_ev": 0.867, "hse06_gap_without_tail_states_ev": 1.255, "relaxation": {"converged": true, "steps": 37, "energy_change_ev": -2.761, "largest_force_left_ev_per_angstrom": 0.051}, "structure_from_the_learned_potential": {"cubic_cell_side_angstrom": 13.754, "positions_angstrom": {"Ge": [[9.873, 9.825, 8.16], [13.313, 6.943, 10.203], [9.577, 13.45, 10.735], [7.981, 3.507, 11.149], [0.159, 8.117, 6.189], [3.942, 11.009, 11.429], [8.679, 1.364, 0.716], [1.494, 8.625, 2.495], [0.577, 1.974, 12.884], [2.075, 0.226, 9.37], [5.919, 4.871, 8.118], [3.597, 6.111, 2.922], [8.599, 0.105, 2.908], [1.633, 1.334, 5.421], [11.725, 1.734, 4.524], [10.958, 2.224, 0.03], [1.876, 12.518, 0.227], [6.179, 8.706, 6.882], [4.437, 2.702, 7.871], [2.935, 8.904, 8.557], [4.394, 8.585, 0.398], [8.746, 10.148, 4.368], [1.753, 5.864, 13.062], [9.929, 13.593, 6.88], [9.605, 8.933, 2.182], [10.334, 6.79, 5.203]], "Sb": [[11.63, 10.383, 11.875], [5.651, 2.607, 2.72], [7.354, 7.378, 11.077], [7.818, 11.02, 0.059]], "Te": [[1.019, 6.223, 3.489], [5.519, 5.027, 10.807], [7.406, 7.824, 4.621], [7.96, 7.174, 8.25], [2.032, 3.334, 7.054], [5.406, 0.594, 6.49], [7.826, 1.971, 4.677], [6.945, 11.805, 2.978], [3.754, 0.306, 4.246], [8.923, 10.188, 11.036], [10.904, 13.026, 3.9], [0.26, 2.286, 3.436], [1.449, 8.522, 13.606], [11.475, 5.621, 8.912], [4.093, 8.454, 10.883], [11.366, 9.271, 5.778], [7.526, 8.169, 0.66], [7.366, 0.143, 12.561], [7.955, 0.702, 8.705], [4.088, 8.759, 3.183], [13.544, 4.29, 0.131], [4.536, 11.393, 0.187], [2.922, 1.237, 13.71], [0.072, 10.715, 3.067], [5.093, 4.693, 4.518], [12.649, 0.196, 0.112], [12.742, 5.546, 6.435], [10.767, 10.95, 0.842], [9.522, 5.679, 11.704], [0.274, 13.111, 6.542], [11.35, 12.15, 8.683], [0.13, 1.864, 10.298], [3.868, 11.247, 7.74], [11.799, 1.909, 7.12], [11.176, 6.937, 2.621], [7.934, 11.18, 6.849], [10.684, 2.209, 11.104], [1.742, 5.54, 10.447], [1.492, 11.938, 11.24], [4.094, 1.79, 10.294], [1.696, 10.951, 5.403], [3.806, 7.048, 6.946], [10.027, 3.469, 3.586], [0.227, 9.137, 8.829], [7.467, 3.697, 0.765], [5.689, 11.987, 9.813], [8.353, 3.511, 8.346], [4.086, 5.303, 0.436], [12.088, 7.639, 12.483]]}}, "structure_relaxed_by_dft": {"cubic_cell_side_angstrom": 13.754, "positions_angstrom": {"Ge": [[10.594, 9.661, 7.871], [13.241, 7.037, 10.353], [9.438, 13.467, 10.715], [8.144, 3.482, 11.115], [0.401, 8.168, 6.069], [4.223, 11.243, 11.222], [8.766, 1.569, 0.78], [1.466, 8.685, 2.297], [0.492, 1.92, 13.148], [1.328, 13.088, 9.233], [5.976, 4.73, 8.151], [3.446, 6.121, 3.056], [8.603, 0.312, 3.002], [1.51, 1.47, 5.172], [11.639, 2.047, 4.668], [11.02, 1.904, 13.528], [1.766, 12.524, 0.258], [5.875, 8.629, 7.064], [4.313, 2.362, 7.97], [2.893, 8.862, 8.694], [4.472, 8.653, 0.359], [8.254, 9.912, 4.346], [1.518, 5.599, 13.489], [10.121, 13.548, 7.03], [9.579, 8.876, 2.435], [10.747, 7.124, 5.448]], "Sb": [[12.018, 11.212, 11.713], [5.507, 3.177, 2.086], [7.28, 7.16, 11.132], [7.799, 10.868, 0.036]], "Te": [[0.786, 6.305, 3.269], [5.555, 4.695, 10.845], [6.888, 7.704, 4.698], [7.749, 7.092, 8.291], [2.052, 3.257, 6.953], [5.054, 0.41, 6.215], [7.671, 2.131, 4.682], [6.991, 11.924, 3.008], [3.606, 0.703, 3.846], [8.792, 10.002, 11.095], [10.958, 13.359, 3.905], [0.059, 2.609, 3.35], [1.745, 8.329, 13.493], [11.387, 5.784, 8.997], [4.322, 8.561, 10.884], [11.91, 9.672, 5.46], [7.596, 7.973, 0.955], [7.499, 0.116, 12.816], [7.933, 0.785, 8.636], [3.973, 8.73, 3.188], [12.686, 3.961, 0.121], [4.342, 11.445, 0.219], [2.854, 1.492, 0.341], [0.472, 11.044, 2.36], [5.059, 4.665, 4.469], [12.717, 13.702, 0.272], [12.878, 5.728, 6.493], [10.491, 10.869, 0.997], [9.668, 5.68, 11.658], [0.205, 13.107, 6.114], [11.695, 12.05, 8.795], [0.5, 1.8, 10.448], [3.548, 11.238, 7.749], [12.02, 1.884, 7.224], [11.256, 6.93, 2.746], [8.391, 10.908, 6.785], [10.935, 2.027, 10.914], [1.634, 5.616, 10.762], [1.178, 11.389, 11.439], [3.319, 0.973, 10.206], [2.051, 11.174, 5.307], [3.633, 6.93, 7.15], [9.833, 3.715, 3.814], [0.231, 8.997, 8.736], [7.839, 4.065, 0.742], [6.721, 11.575, 10.079], [8.52, 3.502, 8.307], [4.203, 5.403, 0.574], [12.002, 8.356, 12.284]]}}, "run_times": ["a learned potential's quench at 0.5 K/ps in LAMMPS, 4 melts to a run, 4 runs (400 atoms): 5,746 to 6,613 s each on 4 vCPUs (AMD EPYC).", "a learned potential's quench of 6 small cells in LAMMPS (79 atoms): 251 s on 4 vCPUs (AMD EPYC).", "r²SCAN-D3 relaxation, 6 runs (79 to 81 atoms): 171 to 996 s each on 16 vCPUs (AMD EPYC, Intel Xeon).", "r²SCAN-D3 single point, 6 runs (79 to 81 atoms): 9 to 22 s each on 16 vCPUs (AMD EPYC, Intel Xeon).", "HSE06 single point, 6 runs (79 to 81 atoms): 26 to 74 s each on 16 vCPUs (AMD EPYC, Intel Xeon)."]}